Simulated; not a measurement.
{"formula": "TiTaAu", "space_group": "P4/nmm", "property": "plasma frequency and Fermi velocity", "method": {"name": "r²SCAN", "program": "The DFT code and BoltzTraP2 26.3.1", "known_error": "In our tests on 28 metals, its plasma frequencies missed the measured ones by 13% in the median and were mostly too high, most of all in the magnets Fe and FeSn, at 1.7 and 2.6 times the measured."}, "notes": ["BoltzTraP2 interpolated the bands from 192 irreducible k-points. The sums over the Fermi surface are at 300 K, without spin–orbit coupling. The plasma frequency is Drude's, unscreened. All electrons are taken to have one mean free path λ, which isn't calculated. Correlations that make electrons heavier are left out."], "structure": {"origin_choice": 2, "cell": {"a": 3.347, "c": 9.229}, "sites": [["Ti", "2c", 0.25, 0.25, 0.2409], ["Ta", "2c", 0.25, 0.25, 0.5809], ["Au", "2c", 0.25, 0.25, 0.9094]], "relaxed_in": "r²SCAN", "starting_structure": "a guess, made by putting other elements into a known structure and scaling its cell"}, "values": {"plasma_frequency_eV": 4.4, "rms_fermi_velocity_1e5_m_per_s": 3.86, "resistivity_times_mean_free_path_1e-16_ohm_m2": 10.1, "lowest_plasma_frequency_eV": 3.41, "highest_plasma_frequency_eV": 4.81, "resistivity_times_mean_free_path_along_best_axis_1e-16_ohm_m2": 8.31, "resistivity_times_mean_free_path_along_worst_axis_1e-16_ohm_m2": 18.1}, "ground_state": {"method": "r²SCAN", "program": "dft", "energy_above_hull_meV_per_atom": 17, "magnetic_order": "none"}, "notes_on_the_results": {"notes": ["The plasma frequency is 4.81 eV in the ab plane and 3.41 along c, with a root mean square of 4.40. On their own k-mesh, these sums have 0.85 states per eV and atom at the Fermi level.", "The resistivity times λ is 8.31 × 10⁻¹⁶ Ω m² in the ab plane and 18.1 along c, with a harmonic mean of 10.1."]}, "run_times": {"this_property": ["r²SCAN single point with band energies, 3 runs (6 atoms, 432 k-points): from 14 s (bands at 84 k-points) to 28 s (bands at 320 k-points) on 4 vCPUs (AMD EPYC), summing to 60 s.", "BoltzTraP2, band interpolation and Boltzmann transport, 2 runs (6 atoms, 5 bands): 5 s (84 irreducible k-points) and 5 s (192 irreducible k-points) on 4 vCPUs (AMD EPYC).", "Together these used 4.7 vCPU-minutes."]}}